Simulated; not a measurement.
{"property": "how strain changes a point defect's energies", "host": "germanium", "formula": "Ge", "defect": "Al on a site of Ge paired with P on a site of Ge", "symbol": "Al_Ge–P_Ge", "method": "Plane-wave PAW DFT in our DFT code, in a supercell of 256 sites with one k-point away from Γ, Gaussian smearing of 0.01 eV and no symmetry, at 0 K and without vibrations, dispersion or spin–orbit coupling. Each charge starts from its own lowest site, structure and spin, which a search of many sites, rebonded shapes and random moves had found in r²SCAN and HSE06, without strain and with an older build. HSE06 relaxed the atoms to 0.005 eV/Å without strain, and to 0.01 at each strain of the series. DD-r²SCAN and r²SCAN each moved the atoms again, without strain. Each method has its own lattice and elastic constants, and its cutoff's middle is 390 eV in HSE06, 450 eV in DD-r²SCAN and 450 eV in r²SCAN. DD-r²SCAN is a dielectric-dependent global hybrid on r²SCAN, whose 5.8% of exact exchange is the inverse of r²SCAN's optical permittivity. Each relaxed cell was searched for lower electronic states. A strained one starts from the unstrained structure and magnetic order, so another form may come lower under strain. Dipoles come from the stress less the perfect supercell's, averaged over the defect's own symmetry.", "known_error": "Against measurements, and as a share of their mean size, HSE06 missed the volumes of 12 dopants in Si, Ge, GaAs and diamond by 20% on average, the pressure shifts of 16 levels in Si, Ge, GaAs and InP by 19%, and the traceless dipoles of 6 defects in Si and diamond by 26%, with every clear sign right. Most of those levels' shifts are largely the band's own. No other host was checked, and so no oxide or nitride.", "definitions": "Strain and stress are positive in tension. The conventional cell's a lies along x and its b in the plane of x and y, and tensors are listed as xx, yy, zz, yz, xz and xy. The elastic dipole is minus the formation energy's slope in the strain, with the atoms' chemical potentials fixed. The relaxation volume is that energy's slope in the pressure, where 1 Å³ is 6.24 meV/GPa. It's the crystal's change of volume at a fixed number of sites. An atom's listed neighbours are only its nearest, and may leave out bonds that are over about a tenth longer. Germanium's gap and conduction edge are taken at L, as in the real crystal, though a method can put Γ lower. Under biaxial strain the crystal is a film on the named plane with a free face, and under uniaxial stress a bar along the named direction with free sides, both by linear elasticity. Slopes are for the printed orientation under each equivalent plane or direction. The series takes at each sign the one that lowers the energy most, as if the defect could turn.", "notes": ["In this host relaxation volumes, and the slopes that follow from them, depend on the supercell's size. In r²SCAN a larger supercell changed 9 of 13 tested states' relaxation volumes in this host by 12 to 36%."], "host_crystal": {"space_group": "Fd-3m", "a_b_c_Å": {"HSE06": [5.686, 5.686, 5.686], "DD-r²SCAN": [5.667, 5.667, 5.667], "r²SCAN": [5.676, 5.676, 5.676]}, "volume_per_atom_Å3": {"HSE06": 22.98, "DD-r²SCAN": 22.75, "r²SCAN": 22.86}, "bulk_modulus_GPa": {"HSE06": 72, "DD-r²SCAN": 74, "r²SCAN": 72}, "elastic_constants_in_HSE06_GPa": {"C11": 128, "C12": 44, "C44": 68}, "band_gap_eV": {"HSE06": 0.74, "DD-r²SCAN": 0.67, "r²SCAN": 0.43}, "gap_under_pressure_meV_per_GPa": {"HSE06": 50.6, "DD-r²SCAN": 48.3, "r²SCAN": 46.5}}, "states": [{"charge": 0, "net_spin_μB": 0, "structure_in_HSE06": {"point_group_within_0.04_Å": "3m", "in_words": "One P has 3 Ge at 2.41 Å and 1 Al at 2.43 Å, and lies on a site of Ge, which in the perfect crystal has 4 neighbours at a mean 2.46 Å. One Al has 1 P at 2.43 Å and 3 Ge at 2.47 Å, and lies on a site of Ge, which in the perfect crystal has 4 neighbours at a mean 2.46 Å.", "nearest_atoms_Å": ["P 0.70 0.70 0.70", "Al -0.70 -0.70 -0.70", "Ge 2.08 -0.72 2.08", "Ge -0.72 2.08 2.08", "Ge 2.08 2.08 -0.72", "Ge 0.68 -2.15 -2.15", "Ge -2.15 0.68 -2.15", "Ge -2.15 -2.15 0.68"]}, "Bader_charges_and_volumes_in_HSE06": "P -1.01 e and 27.5 Å³; Al +1.94 e and 8.3 Å³", "elastic_dipole_eV": {"HSE06": [-1.4, -1.4, -1.4, -0.1, -0.1, -0.1], "DD-r²SCAN": [-1.2, -1.2, -1.2, -0.1, -0.1, -0.1], "r²SCAN": [-1.2, -1.2, -1.2, -0.2, -0.2, -0.2]}, "relaxation_volume_Å3": {"HSE06": -3.1, "DD-r²SCAN": -2.7, "r²SCAN": -2.8}, "slopes_of_the_formation_energy": {"meV_per_%_of_biaxial_strain": {"(0 0 1), (0 1 0), (1 0 0)": {"HSE06": 18, "DD-r²SCAN": 16, "r²SCAN": 16}}, "meV_per_%_of_strain_under_uniaxial_stress": {"[1 1 0], [0 1 1], [1 0 1]": {"HSE06": 10, "DD-r²SCAN": 9, "r²SCAN": 9}, "[1 -1 0], [1 0 -1], [0 1 -1]": {"HSE06": 8, "DD-r²SCAN": 6, "r²SCAN": 6}}}}], "agreement_of_the_methods": "Each of the defect's volumes and slopes has 3 methods. Of the 3 that aren't close to zero, they agree on every sign, and their range is a median 13% of the largest size. With r²SCAN in VASP at 600 eV, on the same lattice, elastic constants and k-points, the relaxation volume of the charge 0 is -2.4 Å³ against -2.8, which differs by 2% of the host's volume per atom. Its dipole's components change by up to 0.2 eV and its principal values by 0.2, of at most 1.5.", "series_in_HSE06": {"hydrostatic_pressure": {"volume_change_%": [-1.5, 0.0, 1.5], "pressure_GPa": [1.13, 0.0, -1.04], "band_gap_eV": [0.796, 0.74, 0.686], "charge_0": {"change_in_formation_energy_meV": [-22, 0, 21], "mean_distance_from_P_to_its_3_nearest_Ge_Å": [2.399, 2.411, 2.423], "mean_distance_from_Al_to_its_1_nearest_P_Å": [2.417, 2.429, 2.442]}}, "biaxial_strain_on_(0 0 1)_unless_another_is_named": {"strain_%": [-2.0, -1.0, 0.0, 1.0, 2.0], "stress_GPa": [-3.05, -1.47, 0.0, 1.36, 2.62], "volume_change_per_unit_strain": 1.3, "band_gap_eV": [0.715, 0.735, 0.74, 0.598, 0.45], "charge_0": {"change_in_formation_energy_meV": [-44, -20, 0, 17, 31], "mean_distance_from_P_to_its_3_nearest_Ge_Å": [2.389, 2.4, 2.411, 2.422, 2.433], "mean_distance_from_Al_to_its_1_nearest_P_Å": [2.407, 2.418, 2.429, 2.441, 2.452]}}, "uniaxial_stress_along_[1 1 0]_unless_another_is_named": {"strain_%": [-1.0, 0.0, 1.0], "stress_GPa": [-1.42, 0.0, 1.35], "volume_change_per_unit_strain": 0.64, "band_gap_eV": [0.639, 0.74, 0.616], "charge_0": {"direction": ["[1 1 0]", null, "[1 -1 0]"], "change_in_formation_energy_meV": [-11, 0, 7], "mean_distance_from_P_to_its_3_nearest_Ge_Å": [2.407, 2.411, 2.418], "mean_distance_from_Al_to_its_1_nearest_P_Å": [2.419, 2.429, 2.43]}}}, "run_times": ["HSE06 relaxation and search for lower states of the perfect supercell, in our DFT code (256 atoms): 84 s on one H200.", "HSE06 relaxation and search for lower states, in our DFT code (256 atoms): 105 s on one H100.", "HSE06 relaxations and searches for lower states under strain of the perfect supercell, in our DFT code, 4 runs (256 atoms): 146 to 266 s each on one H200.", "HSE06 relaxations and searches for lower states under strain, in our DFT code (256 atoms): 632 s on one H100.", "DD-r²SCAN relaxation and search for lower states of the perfect supercell, in our DFT code (256 atoms): 108 s on one H200.", "DD-r²SCAN relaxation and search for lower states, in our DFT code (256 atoms): 108 s on one H100.", "r²SCAN relaxation and search for lower states of the perfect supercell, in our DFT code (256 atoms): 252 s on 32 vCPUs (AMD EPYC).", "r²SCAN relaxation and search for lower states, in our DFT code (256 atoms): 564 s on 32 vCPUs (AMD EPYC 9755)."]}